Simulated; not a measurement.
{"material": "P4/nmm BaHI(001) on Cmcm SnSe(010)", "family": "junctions of semiconductors and insulators", "design": {"substrate": "SnSe Cmcm", "film": "BaHI", "fit": 1}, "method": "One abrupt interface between two stoichiometric slabs in vacuum, at 0 K, with the film strained to the substrate. Indices are on the axes of each space group's standard setting. Each crystal was relaxed beforehand in r²SCAN+rVV10 in VASP. The learned potential PET-MAD ranked its faces and endings, and with D3 chose the arrangement, and but for magnetic metals and some other magnets set the film's thinning and inner displacements and each slab's far face, which DFT holds as they are. r²SCAN+rVV10 in our DFT code (PAW, 480 eV, dipole correction) relaxed up to 6 Å on each side of the interface, and the same atoms of each slab alone, for up to three pairs of endings. The values are those of the pair with the highest work of separation less the cost of its two cuts, which is the potential's less what the bare slabs gain in DFT. Band edges are those of the unstrained bulk crystals in HSE06, plus any spin–orbit shift from r²SCAN in VASP, lined up by the atoms' potentials in each slab's middle, and followed to the interface along any field there.", "check_against_measurements": {"summary": "The valence offsets were compared with published measurements on 103 pairs, whatever face was measured, and the conduction offsets on 40, many of them derived from measured gaps. They were 0.91 and 0.93 eV off (root mean square). Half of the valence offsets were within 0.38 eV, but 19 missed by over 1 eV, and the worst by 3.9 eV. Sorted afterwards, those with a face that is said to be made neutral by a partly filled plane, or with a warning of a field, did no better than predicting no change, and those with a gap of over 6 eV were about 1.2 eV off. The work and the dipole are unchecked. About a fifth of the library was added after this comparison: most of its magnets, ordered alloys and semimetals, every crystal of over 24 atoms, and those with Pr, Nd or a noble gas.", "properties": {"valence offset": {"bar": "missed, with a mean error in a change of 0.92 eV, against a bar of 0.35 and 1.76 for predicting no change", "least_change_taken_as_resolved": "0.95 eV"}, "conduction offset": {"bar": "missed, with a mean error in a change of 0.70 eV, against a bar of 0.35 and 1.42 for predicting no change", "least_change_taken_as_resolved": "0.95 eV"}}}, "known_limit": "Our DFT code often warns that a k-mesh, which is shifted off Γ, lacks the crystal's symmetry. For 107 bulk crystals with that warning, the HSE06 gaps were within 0.1 eV of VASP's. Its effect on the slabs is untested.", "warnings": ["Nothing tests how far the two crystals would react in time, or whether this interface could be grown. Other faces, endings or oxygen contents can give very different values."], "substrate": {"formula": "SnSe", "space_group": "Cmcm", "lattice_lengths_A": [4.255, 11.738, 4.228], "face": "(010)", "cells_in_the_ending": 1, "outer_planes_before_relaxing": "SnSe, SnSe at 2.8 Å", "on_the_relaxed_bare_face": "each element's outermost atom lies at a depth of 0.0 Å for Sn and 0.2 Å for Se", "hse06_gap_eV": 0.49, "r2scan_rvv10_gap_without_spin_orbit_coupling_eV": 0.32, "spin_orbit_coupling_included": true, "bare_ionisation_energy_eV": 4.45, "bare_electron_affinity_eV": 3.96}, "film": {"formula": "BaHI", "space_group": "P4/nmm", "lattice_lengths_A": [4.715, 4.715, 7.7], "face": "(001)", "cells_in_the_ending": 1, "outer_planes_before_relaxing": "I, Ba at 1.3 Å, H₂ at 2.6 Å", "on_the_relaxed_bare_face": "each element's outermost atom lies at a depth of 0.0 Å for I, 1.4 Å for Ba and 2.7 Å for H", "note": "The lattice lengths are the unstrained crystal's, and the bare levels the strained film's.", "hse06_gap_eV": 3.49, "r2scan_rvv10_gap_without_spin_orbit_coupling_eV": 3.06, "spin_orbit_coupling_included": true, "bare_ionisation_energy_eV": 6.09, "bare_electron_affinity_eV": 2.6}, "fit": "4 cells of BaHI(001) on 5 of SnSe(010), with [010] along [10-2], in 90.0 Å² and 152 atoms; the film is strained by +0.9% and +0.3% in the plane and −0.5% along its normal", "values": {"valence_offset_eV": -1.73, "conduction_offset_eV": 1.27, "work_of_separation_J_per_m2": 0.25, "shortest_distance_across_A": 3.49, "interface_dipole_eV": -0.08, "alignment": "straddling (type I), with the lower conduction edge in SnSe and the higher valence edge in SnSe"}, "standard_errors": {}, "definitions": {"valence_offset_eV": "The film's valence edge less the substrate's.", "conduction_offset_eV": "The film's conduction edge less the substrate's.", "work_of_separation_J_per_m2": "The energy to part the interface into two relaxed slabs, with the film still strained.", "shortest_distance_across_A": "The shortest distance between an atom of the substrate and one of the film.", "interface_dipole_eV": "How far joining raises the film's levels against the substrate's, from where a common vacuum level puts them."}, "search": ["the learned potential PET-MAD, with D3's dispersion, relaxed 32 placings, and has a work of separation of 0.22 J/m² for this one", "SnSe ends, before relaxing and in one cell of its face, in SnSe, SnSe at 2.8 Å", "BaHI ends, before relaxing and in one cell of its face, in I, Ba at 1.3 Å, H₂ at 2.6 Å"], "other_endings": [], "bonding": "shortest distance across 3.49 Å (I–Sn, the film's atom first); contacts within 1.17 times their covalent radii and 0.7 Å of both atoms' shortest: none", "structure": {"cell_A": [[-8.457, 4.255, 0.0], [-4.228, -8.51, 0.0], [0.0, 0.0, 57.6]], "symbols": "Sn Se Se Sn Sn Se Se Sn Sn Se Se Sn Sn Se Se Sn Sn Se Se Sn Sn Se Se Sn Sn Se Se Sn Sn Se Se Sn Sn Se Se Sn Sn Se Se Sn Sn Se Se Sn Sn Se Se Sn Sn Se Se Sn Sn Se Se Sn Sn Se Se Sn Sn Se Se Sn Sn Se Se Sn Sn Se Se Sn Sn Se Se Sn Sn Se Se Sn I Ba H H Ba I I Ba H H Ba I I Ba H H Ba I I Ba H H Ba I I Ba H H Ba I I Ba H H Ba I I Ba H H Ba I I Ba H H Ba I I Ba H H Ba I I Ba H H Ba I I Ba H H Ba I I Ba H H Ba I", "substrate_atoms": 80, "positions_from_the_learned_potential_A": [[-7.54, -4.42, 6.57], [-5.26, -2.2, 6.82], [-7.38, -4.33, 9.27], [-5.44, -2.32, 9.52], [-7.4, -2.13, 12.51], [-5.29, -4.26, 12.76], [-7.4, -2.13, 15.22], [-5.29, -4.26, 15.46], [-7.4, -4.26, 18.38], [-5.29, -2.13, 18.63], [-7.4, -4.26, 21.08], [-5.29, -2.13, 21.33], [-7.4, -1.72, 24.22], [-5.29, 0.15, 24.57], [-7.4, -1.99, 26.9], [-5.29, -3.88, 27.27], [-7.54, -0.17, 6.57], [-5.26, 2.06, 6.82], [-7.38, -0.08, 9.27], [-5.44, 1.94, 9.52], [-7.4, 2.13, 12.51], [-5.29, 0.0, 12.76], [-7.4, 2.13, 15.22], [-5.29, 0.0, 15.46], [-7.4, 0.0, 18.38], [-5.29, 2.13, 18.63], [-7.4, 0.0, 21.08], [-5.29, 2.13, 21.33], [-7.4, 2.52, 24.31], [-9.52, -4.11, 24.57], [-7.41, 2.28, 27.04], [-5.31, 0.37, 27.27], [-3.31, -4.42, 6.57], [-9.49, 2.06, 6.82], [-3.16, -4.33, 9.27], [-1.21, -2.32, 9.52], [-3.17, -2.13, 12.51], [-9.51, 0.0, 12.76], [-3.17, -2.13, 15.22], [-9.51, 0.0, 15.46], [-3.17, -4.26, 18.38], [-1.06, -2.13, 18.63], [-3.17, -4.26, 21.08], [-1.06, -2.13, 21.33], [-3.19, -1.73, 24.31], [-1.06, 0.15, 24.41], [-3.16, -2.0, 27.05], [-9.52, 0.34, 27.25], [-3.31, -0.17, 6.57], [-5.26, -6.45, 6.82], [-3.16, -0.08, 9.27], [-5.44, -6.57, 9.52], [-7.4, -6.38, 12.51], [-1.06, 0.0, 12.76], [-7.4, -6.38, 15.22], [-1.06, 0.0, 15.46], [-3.17, 0.0, 18.38], [-5.29, -6.38, 18.63], [-3.17, 0.0, 21.08], [-5.29, -6.38, 21.33], [-7.41, -5.98, 24.33], [-5.29, -4.11, 24.57], [-7.41, -6.25, 27.05], [-1.06, 0.34, 27.11], [-11.76, -4.42, 6.57], [-9.49, -2.2, 6.82], [-11.61, -4.33, 9.27], [-9.67, -2.32, 9.52], [-3.17, -6.38, 12.51], [-9.51, -4.26, 12.76], [-3.17, -6.38, 15.22], [-9.51, -4.26, 15.46], [-11.63, -4.26, 18.38], [-9.51, -2.13, 18.63], [-11.63, -4.26, 21.08], [-9.51, -2.13, 21.33], [-3.17, -5.97, 24.32], [-9.51, 0.16, 24.55], [-3.18, -6.24, 27.05], [-9.5, -3.88, 27.26], [-8.46, 1.25, 51.03], [-3.17, -4.07, 49.63], [-9.52, -0.88, 48.34], [-2.12, -1.95, 48.34], [-8.46, 1.24, 47.02], [-3.17, -4.08, 45.77], [-8.46, 1.24, 43.34], [-3.17, -4.08, 42.04], [-9.51, -0.89, 40.72], [-2.11, -1.95, 40.72], [-8.46, 1.24, 39.39], [-3.17, -4.08, 38.1], [-8.46, 1.24, 35.67], [-3.17, -4.08, 34.4], [-9.51, -0.89, 33.11], [-2.12, -1.94, 33.11], [-8.46, 1.24, 31.82], [-3.16, -4.08, 30.57], [-4.23, -0.88, 51.03], [-7.4, -1.95, 49.63], [-5.29, -3.01, 48.34], [-6.35, 0.18, 48.34], [-4.23, -0.89, 47.02], [-7.4, -1.95, 45.77], [-4.23, -0.89, 43.34], [-7.4, -1.95, 42.04], [-5.28, -3.02, 40.72], [-6.34, 0.18, 40.72], [-4.23, -0.89, 39.39], [-7.4, -1.95, 38.1], [-4.23, -0.89, 35.67], [-7.4, -1.95, 34.4], [-5.29, -3.02, 33.11], [-6.35, 0.18, 33.11], [-4.23, -0.89, 31.8], [-7.4, -1.95, 30.56], [-10.57, -3.01, 51.03], [-1.06, 0.18, 49.63], [-7.4, 3.37, 48.34], [-4.23, -6.21, 48.34], [-10.57, -3.01, 47.02], [-1.06, 0.18, 45.77], [-10.57, -3.02, 43.34], [-1.06, 0.18, 42.04], [-7.4, 3.37, 40.72], [-4.23, -6.21, 40.72], [-10.57, -3.02, 39.39], [-1.06, 0.18, 38.1], [-10.57, -3.02, 35.67], [-1.06, 0.18, 34.41], [-7.4, 3.37, 33.11], [-4.24, -6.2, 33.11], [-10.57, -3.01, 31.82], [-1.05, 0.18, 30.59], [-6.34, -5.14, 51.03], [-5.29, 2.31, 49.63], [-3.18, 1.25, 48.34], [-8.46, -4.08, 48.34], [-6.35, -5.14, 47.02], [-5.28, 2.3, 45.77], [-6.34, -5.14, 43.34], [-5.28, 2.3, 42.04], [-3.17, 1.24, 40.72], [-8.46, -4.08, 40.72], [-6.34, -5.14, 39.39], [-5.28, 2.3, 38.1], [-6.34, -5.14, 35.67], [-5.28, 2.3, 34.4], [-3.18, 1.24, 33.1], [-8.46, -4.08, 33.11], [-6.35, -5.14, 31.81], [-5.29, 2.31, 30.57]], "relaxed_positions_A": [[-7.54, -4.42, 6.57], [-5.26, -2.2, 6.82], [-7.38, -4.33, 9.27], [-5.44, -2.32, 9.52], [-7.4, -2.13, 12.51], [-5.29, -4.26, 12.76], [-7.4, -2.13, 15.22], [-5.29, -4.26, 15.46], [-7.4, -4.26, 18.38], [-5.29, -2.13, 18.63], [-7.4, -4.26, 21.08], [-5.29, -2.13, 21.33], [-7.4, -1.75, 24.19], [-5.29, 0.14, 24.55], [-7.4, -1.99, 26.87], [-5.29, -3.89, 27.24], [-7.54, -0.17, 6.57], [-5.26, 2.06, 6.82], [-7.38, -0.08, 9.27], [-5.44, 1.94, 9.52], [-7.4, 2.13, 12.51], [-5.29, 0.0, 12.76], [-7.4, 2.13, 15.22], [-5.29, 0.0, 15.46], [-7.4, 0.0, 18.38], [-5.29, 2.13, 18.63], [-7.4, 0.0, 21.08], [-5.29, 2.13, 21.33], [-7.39, 2.49, 24.29], [-9.52, -4.12, 24.55], [-7.4, 2.28, 27.03], [-5.32, 0.35, 27.26], [-3.31, -4.42, 6.57], [-9.49, 2.06, 6.82], [-3.16, -4.33, 9.27], [-1.21, -2.32, 9.52], [-3.17, -2.13, 12.51], [-9.51, 0.0, 12.76], [-3.17, -2.13, 15.22], [-9.51, 0.0, 15.46], [-3.17, -4.26, 18.38], [-1.06, -2.13, 18.63], [-3.17, -4.26, 21.08], [-1.06, -2.13, 21.33], [-3.18, -1.77, 24.3], [-1.07, 0.13, 24.36], [-3.16, -2.01, 27.03], [-9.52, 0.3, 27.25], [-3.31, -0.17, 6.57], [-5.26, -6.45, 6.82], [-3.16, -0.08, 9.27], [-5.44, -6.57, 9.52], [-7.4, -6.38, 12.51], [-1.06, 0.0, 12.76], [-7.4, -6.38, 15.22], [-1.06, 0.0, 15.46], [-3.17, 0.0, 18.38], [-5.29, -6.38, 18.63], [-3.17, 0.0, 21.08], [-5.29, -6.38, 21.33], [-7.41, -6.02, 24.31], [-5.29, -4.13, 24.55], [-7.43, -6.26, 27.04], [-1.06, 0.32, 27.07], [-11.76, -4.42, 6.57], [-9.49, -2.2, 6.82], [-11.61, -4.33, 9.27], [-9.67, -2.32, 9.52], [-3.17, -6.38, 12.51], [-9.51, -4.26, 12.76], [-3.17, -6.38, 15.22], [-9.51, -4.26, 15.46], [-11.63, -4.26, 18.38], [-9.51, -2.13, 18.63], [-11.63, -4.26, 21.08], [-9.51, -2.13, 21.33], [-3.17, -6.01, 24.31], [-9.52, 0.14, 24.54], [-3.18, -6.23, 27.03], [-9.49, -3.91, 27.24], [-8.46, 1.25, 51.07], [-3.18, -4.07, 49.67], [-9.52, -0.88, 48.38], [-2.12, -1.95, 48.38], [-8.46, 1.24, 47.07], [-3.17, -4.08, 45.81], [-8.46, 1.24, 43.38], [-3.17, -4.08, 42.09], [-9.52, -0.88, 40.76], [-2.12, -1.95, 40.76], [-8.46, 1.24, 39.44], [-3.17, -4.08, 38.15], [-8.46, 1.24, 35.72], [-3.17, -4.08, 34.43], [-9.51, -0.89, 33.13], [-2.12, -1.95, 33.13], [-8.46, 1.24, 31.84], [-3.17, -4.08, 30.54], [-4.23, -0.88, 51.07], [-7.4, -1.94, 49.67], [-5.29, -3.01, 48.38], [-6.35, 0.18, 48.38], [-4.24, -0.88, 47.07], [-7.4, -1.95, 45.81], [-4.23, -0.88, 43.38], [-7.4, -1.95, 42.09], [-5.29, -3.01, 40.76], [-6.34, 0.18, 40.76], [-4.23, -0.88, 39.44], [-7.4, -1.95, 38.15], [-4.23, -0.88, 35.72], [-7.4, -1.95, 34.43], [-5.29, -3.01, 33.13], [-6.34, 0.18, 33.13], [-4.24, -0.89, 31.83], [-7.4, -1.95, 30.53], [-10.57, -3.01, 51.07], [-1.06, 0.18, 49.67], [-7.41, 3.37, 48.38], [-4.23, -6.2, 48.38], [-10.58, -3.01, 47.07], [-1.06, 0.18, 45.81], [-10.57, -3.01, 43.38], [-1.06, 0.18, 42.09], [-7.4, 3.37, 40.76], [-4.23, -6.2, 40.76], [-10.57, -3.01, 39.44], [-1.06, 0.18, 38.15], [-10.57, -3.01, 35.72], [-1.06, 0.18, 34.44], [-7.4, 3.37, 33.13], [-4.23, -6.2, 33.13], [-10.57, -3.01, 31.84], [-1.06, 0.18, 30.56], [-6.34, -5.14, 51.07], [-5.29, 2.31, 49.67], [-3.18, 1.25, 48.38], [-8.46, -4.08, 48.38], [-6.35, -5.14, 47.07], [-5.29, 2.31, 45.81], [-6.34, -5.14, 43.38], [-5.29, 2.31, 42.09], [-3.17, 1.24, 40.76], [-8.46, -4.08, 40.76], [-6.34, -5.14, 39.44], [-5.29, 2.31, 38.15], [-6.34, -5.14, 35.72], [-5.29, 2.31, 34.43], [-3.17, 1.24, 33.12], [-8.46, -4.08, 33.13], [-6.35, -5.13, 31.83], [-5.29, 2.31, 30.54]], "largest_force_eV_per_A": 0.029}, "run_times": ["structure search with the learned potential PET-MAD and D3 (152 atoms): 171 s on 16 vCPUs (Intel Xeon).", "r²SCAN+rVV10 potentials and edges of a bulk crystal in our DFT code, 2 runs (4 to 6 atoms): 5 to 6 s each on 16 vCPUs (AMD EPYC, Intel Xeon).", "HSE06 band edges of a bulk crystal in our DFT code, 2 runs (4 to 6 atoms): 8 to 9 s each on 16 vCPUs (AMD EPYC).", "r²SCAN+rVV10 relaxation of a slab in our DFT code, 3 runs (72 to 152 atoms): 62 to 413 s each on 16 vCPUs (AMD EPYC).", "r²SCAN+rVV10 single point of a slab in our DFT code, 3 runs (72 to 152 atoms): 28 to 121 s each on 16 vCPUs (AMD EPYC)."]}